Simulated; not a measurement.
{"material": "NiAl", "structure_type": "CsCl type", "space_group": "Pm-3m (221)", "method": "Plane-wave PAW DFT in our DFT code, on a perfect, fully ordered crystal. r²SCAN, PBEsol and RPBE each relaxed it at 0 K within its space group, and searched its primitive cell for a lower electronic or magnetic state. Each keeps its own lattice. The main method is r²SCAN, whose lattice and moments any further method takes, with no such search. Spin–orbit coupling is left out unless it's named. The values are thermal means at 295 K over the interpolated bands' Fermi surface, of both spins. ρλ is the resistivity times the mean free path if every state has the same path, and at equal specularity and reflection a lower one usually means that walls and grain boundaries cost less. Its mean is that of the mean conductivity. The ballistic conductance is per area of the named plane. Sheets are counted in the double-zone scheme where the space group sticks bands together. VASP's values are at 0 K, by linear tetrahedra on its own bands. These values have no lab check of their own.", "conventional_cell_by_method": {"r²SCAN": {"a_A": 2.8638}, "PBEsol": {"a_A": 2.8621}, "RPBE": {"a_A": 2.9167}}, "primitive_cell_in_r²SCAN": {"vectors_A": [[2.8638, 0.0, 0.0], [0.0, 2.8638, 0.0], [0.0, 0.0, 2.8638]], "fractional_sites": [["Ni", 0.0, 0.0, 0.0], ["Al", 0.5, 0.5, 0.5]]}, "by_method": {"r²SCAN": {"rho_lambda_1e-16_ohm_m2": 7.29, "ballistic_conductance_1e15_S_m2": {"(001)": 0.984, "(110)": 1.03, "(111)": 1.08, "mean over all planes": 1.03}, "area_of_both_spins_per_A2": 42.0, "mean_speed_1e5_m_s": 7.9, "states_per_eV_and_atom": 0.395}, "PBEsol": {"rho_lambda_1e-16_ohm_m2": 7.25, "ballistic_conductance_1e15_S_m2": {"(001)": 0.993, "(110)": 1.03, "(111)": 1.08, "mean over all planes": 1.04}, "area_of_both_spins_per_A2": 42.2, "mean_speed_1e5_m_s": 7.73, "states_per_eV_and_atom": 0.405}, "RPBE": {"rho_lambda_1e-16_ohm_m2": 7.51, "ballistic_conductance_1e15_S_m2": {"(001)": 0.961, "(110)": 0.997, "(111)": 1.04, "mean over all planes": 0.999}, "area_of_both_spins_per_A2": 40.7, "mean_speed_1e5_m_s": 7.47, "states_per_eV_and_atom": 0.429}, "r²SCAN with spin–orbit coupling": {"rho_lambda_1e-16_ohm_m2": 7.28, "ballistic_conductance_1e15_S_m2": {"(001)": 0.983, "(110)": 1.03, "(111)": 1.08, "mean over all planes": 1.03}, "area_of_both_spins_per_A2": 42.0, "mean_speed_1e5_m_s": 7.88, "states_per_eV_and_atom": 0.397}, "LAK": {"rho_lambda_1e-16_ohm_m2": 7.3, "ballistic_conductance_1e15_S_m2": {"(001)": 0.979, "(110)": 1.03, "(111)": 1.08, "mean over all planes": 1.03}, "area_of_both_spins_per_A2": 41.9, "mean_speed_1e5_m_s": 7.59, "states_per_eV_and_atom": 0.413}, "TASK": {"rho_lambda_1e-16_ohm_m2": 7.34, "ballistic_conductance_1e15_S_m2": {"(001)": 0.972, "(110)": 1.02, "(111)": 1.07, "mean over all planes": 1.02}, "area_of_both_spins_per_A2": 41.7, "mean_speed_1e5_m_s": 8.38, "states_per_eV_and_atom": 0.37}, "HSE06": {"rho_lambda_1e-16_ohm_m2": 7.26, "ballistic_conductance_1e15_S_m2": {"(001)": 0.993, "(110)": 1.03, "(111)": 1.08, "mean over all planes": 1.03}, "area_of_both_spins_per_A2": 42.1, "mean_speed_1e5_m_s": 10.5, "states_per_eV_and_atom": 0.295}, "r²SCAN in VASP": {"rho_lambda_1e-16_ohm_m2": 7.28, "ballistic_conductance_1e15_S_m2": {"(001)": 0.985, "(110)": 1.03, "(111)": 1.08, "mean over all planes": 1.03}, "area_of_both_spins_per_A2": 42.0, "mean_speed_1e5_m_s": 7.85, "states_per_eV_and_atom": 0.399}}, "mean_rho_lambda": {"range_across_methods_as_percent_of_their_mean": 3.6, "over_copper's_in_the_same_functional": {"r²SCAN": 1.11, "PBEsol": 1.11, "RPBE": 1.08, "r²SCAN with spin–orbit coupling": 1.11, "LAK": 1.11, "TASK": 1.12, "HSE06": 1.1, "r²SCAN in VASP": 1.11}}, "sheets_in_r²SCAN_at_0_K_with_at_least_1_percent_of_the_area": [{"copies": 1, "form": "open", "percent_of_the_area": 91.0, "mean_speed_1e5_m_s": 7.58}, {"copies": 1, "form": "closed, around holes", "percent_of_the_area": 9.5, "mean_speed_1e5_m_s": 10.9}], "percent_of_the_projected_states_within_0.1_eV_of_the_Fermi_level_in_r²SCAN": {"Ni s": 3, "Ni p": 4, "Ni d": 58, "Al s": 5, "Al p": 30}, "run_times": ["r²SCAN relaxation of the crystal, with a search for lower electronic states, in our DFT code (2 atoms): 15 s on 16 vCPUs (AMD EPYC).", "PBEsol relaxation of the crystal, with a search for lower electronic states, in our DFT code (2 atoms): 10 s on 32 vCPUs (AMD EPYC).", "RPBE relaxation of the crystal, with a search for lower electronic states, in our DFT code (2 atoms): 13 s on 32 vCPUs (AMD EPYC).", "r²SCAN Fermi surface, in our DFT code (2 atoms): 5 s on 16 vCPUs (AMD EPYC).", "PBEsol Fermi surface, in our DFT code (2 atoms): 4 s on 16 vCPUs (AMD EPYC).", "RPBE Fermi surface, in our DFT code (2 atoms): 5 s on 16 vCPUs (AMD EPYC).", "r²SCAN with spin–orbit coupling Fermi surface, in our DFT code (2 atoms): 5 s on 16 vCPUs (AMD EPYC).", "LAK Fermi surface, in our DFT code (2 atoms): 5 s on 16 vCPUs (AMD EPYC).", "TASK Fermi surface, in our DFT code (2 atoms): 4 s on 16 vCPUs (AMD EPYC).", "HSE06 Fermi surface, in our DFT code (2 atoms): 7 s on 16 vCPUs (AMD EPYC)."]}